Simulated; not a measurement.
{"series": "added HX (0.8 per nm², or 1/3 for each (1×1) cell of the unreconstructed face), on bare monoclinic HfO₂(-111)", "what_changes": "the halogen X", "about": "These values are gathered from the members' own records, and the series may have further members that aren't given here. A pair of members is compared in the methods that have both. The methods disagree on it if two put it in opposite orders, each by more than any stated margin, and it's otherwise too close to tell if one is within that margin. Signs are counted likewise. A percentage is null where the mean size is within the margin. Agreement between methods doesn't show that they're right.", "quantities": [{"quantity": "the mean energy of HX(g) → HX(surface, split or whole), in eV", "methods_and_checks": ["r²SCAN+rVV10, on the lowest structures that a search on learned potentials and DFT's relaxations found. A mean or a change counts from the starting surface. RPBE, rev-vdW-DF2 and HSE06 are single points on the r²SCAN+rVV10 structures and lattice, and of those only rev-vdW-DF2 has dispersion. The cell keeps the untreated lattice, so a modified layer can be strained. Energies have no zero-point, thermal or spin–orbit terms, and none is a barrier. These values haven't been checked against measurements."], "members": [{"member": "F", "note": "Back bonds broken in the cell: 1. Added atoms that lie beneath a neighbour, other than H on N, O or a halogen: 0. Still whole: 0 of the 1 HF. New bonds among the surface's own atoms: 1 Hf–O. A structure with no broken back bond, and no added atom beneath a neighbour, is within 0.01 eV for each added atom, which is too near to rank.", "r²SCAN+rVV10": -2.24, "RPBE": -1.39, "rev-vdW-DF2": -1.96, "HSE06": -1.87}, {"member": "Cl", "note": "The added atoms lie on the surface, and break none of its back bonds. Still whole: 0 of the 1 HCl.", "r²SCAN+rVV10": -2.22, "RPBE": -1.24, "rev-vdW-DF2": -1.92, "HSE06": -1.84}, {"member": "Br", "note": "The added atoms lie on the surface, and break none of its back bonds. Still whole: 0 of the 1 HBr.", "r²SCAN+rVV10": -2.31, "RPBE": -1.28, "rev-vdW-DF2": -1.98, "HSE06": -1.92}], "agreement": {"margin": 0.03, "all methods": {"on_each_member's_sign": {"agree": 3, "disagree": 0}, "on_each_pair's_order": {"agree": 1, "disagree": 1, "too_close_to_tell": 1}}, "RPBE against r²SCAN+rVV10": {"on_each_member's_sign": {"agree": 3, "disagree": 0}, "on_each_pair's_order": {"agree": 1, "disagree": 1, "too_close_to_tell": 1}, "mean_difference": 0.953, "mean_absolute_difference_as_percent_of_the_mean_size": 42.2, "mean_absolute_difference_in_changes_between_members_as_percent_of_their_mean_size": 200.0}, "rev-vdW-DF2 against r²SCAN+rVV10": {"on_each_member's_sign": {"agree": 3, "disagree": 0}, "on_each_pair's_order": {"agree": 1, "disagree": 0, "too_close_to_tell": 2}, "mean_difference": 0.303, "mean_absolute_difference_as_percent_of_the_mean_size": 13.4, "mean_absolute_difference_in_changes_between_members_as_percent_of_their_mean_size": 55.6}, "HSE06 against r²SCAN+rVV10": {"on_each_member's_sign": {"agree": 3, "disagree": 0}, "on_each_pair's_order": {"agree": 2, "disagree": 0, "too_close_to_tell": 1}, "mean_difference": 0.38, "mean_absolute_difference_as_percent_of_the_mean_size": 16.8, "mean_absolute_difference_in_changes_between_members_as_percent_of_their_mean_size": 22.2}}}, {"quantity": "the rise of the vacuum level over the slab's inside, in eV", "methods_and_checks": [{"for": ["F"], "about": "r²SCAN+rVV10, on the lowest structures that a search on learned potentials and DFT's relaxations found. A mean or a change counts from the starting surface. RPBE, rev-vdW-DF2 and HSE06 are single points on the r²SCAN+rVV10 structures and lattice, and of those only rev-vdW-DF2 has dispersion. The cell keeps the untreated lattice, so a modified layer can be strained. Energies have no zero-point, thermal or spin–orbit terms, and none is a barrier. These values haven't been checked against measurements. A rebuilt layer's shift of levels depends on the structure that its search ended in, which all the methods share. In 76 such layers a second search moved it by a mean 22% (0.24 eV) in r²SCAN+rVV10, and by up to 2 eV, with a change of sign. It moved 78 plain overlayers' shifts by a mean 4%, and seven of those by 0.05 to 0.5 eV."}, {"for": ["Cl", "Br"], "about": "r²SCAN+rVV10, on the lowest structures that a search on learned potentials and DFT's relaxations found. A mean or a change counts from the starting surface. RPBE, rev-vdW-DF2 and HSE06 are single points on the r²SCAN+rVV10 structures and lattice, and of those only rev-vdW-DF2 has dispersion. The cell keeps the untreated lattice, so a modified layer can be strained. Energies have no zero-point, thermal or spin–orbit terms, and none is a barrier. These values haven't been checked against measurements."}], "members": [{"member": "F", "r²SCAN+rVV10": -0.15, "RPBE": -0.14, "rev-vdW-DF2": -0.15, "HSE06": -0.15}, {"member": "Cl", "r²SCAN+rVV10": 0.08, "RPBE": 0.1, "rev-vdW-DF2": 0.08, "HSE06": 0.09}, {"member": "Br", "r²SCAN+rVV10": 0.15, "RPBE": 0.17, "rev-vdW-DF2": 0.14, "HSE06": 0.16}], "agreement": {"margin": 0.03, "all methods": {"on_each_member's_sign": {"agree": 3, "disagree": 0}, "on_each_pair's_order": {"agree": 3, "disagree": 0}}, "RPBE against r²SCAN+rVV10": {"on_each_member's_sign": {"agree": 3, "disagree": 0}, "on_each_pair's_order": {"agree": 3, "disagree": 0}, "mean_difference": 0.0167, "mean_absolute_difference_as_percent_of_the_mean_size": 13.2, "mean_absolute_difference_in_changes_between_members_as_percent_of_their_mean_size": 3.3}, "rev-vdW-DF2 against r²SCAN+rVV10": {"on_each_member's_sign": {"agree": 3, "disagree": 0}, "on_each_pair's_order": {"agree": 3, "disagree": 0}, "mean_difference": -0.00333, "mean_absolute_difference_as_percent_of_the_mean_size": 2.6, "mean_absolute_difference_in_changes_between_members_as_percent_of_their_mean_size": 3.3}, "HSE06 against r²SCAN+rVV10": {"on_each_member's_sign": {"agree": 3, "disagree": 0}, "on_each_pair's_order": {"agree": 3, "disagree": 0}, "mean_difference": 0.00667, "mean_absolute_difference_as_percent_of_the_mean_size": 5.3, "mean_absolute_difference_in_changes_between_members_as_percent_of_their_mean_size": 3.3}}}]}